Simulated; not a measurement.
{"formula": "Y2O(CN2)2", "space_group": "C2/c", "property": "Bader charges", "method": {"name": "r²SCAN, with Bader's analysis of the density", "program": "our DFT code", "known_error": "In our tests on over 100 crystals, our DFT code's and VASP's mean charges of an element differed by 0.01 e in the median, and by about 0.3 e at most, in perchlorates, where our DFT code's match a calculation with all the electrons."}, "notes": ["A Bader charge is not an oxidation state: in a salt it's usually smaller, and in an alloy it also counts how the atoms share the space.", "Our own script averages the atoms' charges, and gives any maximum of the density on a bond between two like atoms of a non-metal or metalloid to those atoms.", "The remaining notes are on the crystal's structure and ground state.", "The gap in r²SCAN is typically 20 to 30% too narrow, by our tests."], "structure": {"cell": {"a": 12.813, "b": 5.879, "c": 5.833, "beta": 104.06}, "sites": [["Y", "8f", 0.0994, 0.2126, 0.0754], ["C", "8f", 0.1537, 0.2782, 0.6091], ["O", "4e", 0, 0.9694, 0.25], ["N", "8f", 0.0927, 0.3904, 0.4553], ["N", "8f", 0.2096, 0.1583, 0.7619]], "relaxed_in": "r²SCAN", "starting_structure": "a guess, made by putting other elements into another crystal's structure, and relaxing or resizing it with learned potentials"}, "values": {"mean_charges_e": {"Y": 2.23, "C": 1.72, "O": -1.42, "N": -1.62}, "mean_basin_volumes_Å3": {"Y": 12.6, "C": 5.3, "O": 12.8, "N": 14.5}}, "ground_state": {"method": "r²SCAN", "program": "our DFT code", "energy_above_hull_meV_per_atom": 46, "magnetic_order": "none"}, "run_times": {"this_property": ["Our DFT code, r²SCAN single point with Bader charges (18 atoms, 192 k-points): 9 s on 16 vCPUs (AMD EPYC)."]}}